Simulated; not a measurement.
{"series": "Pairs of an interstitial F with a defect between the sites in fluorite-type CaF2, at the charge +1", "what_changes": "the partner", "about": "These values are gathered from the members' own records, and the series may have further members that aren't given here. A pair of members is compared in the methods that have both. The methods disagree on it if two put it in opposite orders, each by more than any stated margin, and it's otherwise too close to tell if one is within that margin. Signs are counted likewise. A percentage is null where the mean size is within the margin. Agreement between methods doesn't show that they're right.", "quantities": [{"quantity": "the relaxation volume with the Fermi level tied to the conduction band's edge, in Å³", "methods_and_checks": ["Plane-wave PAW DFT, from supercells' stresses, with each method on its own lattice. Against measurements, and as a share of their mean size, HSE06 missed the volumes of 12 dopants in Si, Ge, GaAs and diamond by 20% on average, the pressure shifts of 16 levels in Si, Ge, GaAs and InP by 19%, and the traceless dipoles of 6 defects in Si and diamond by 26%, with every clear sign right. Most of those levels' shifts are largely the band's own. No other host was checked, and so no oxide or nitride."], "members": [{"member": "an interstitial F", "HSE06": 33.0, "DD-r²SCAN": 29.2, "r²SCAN": 28.8, "HSEsol": 29.9}, {"member": "an interstitial H", "HSE06": 28.1, "DD-r²SCAN": 24.3, "r²SCAN": 24.4}], "agreement": {"margin": 0.7, "all methods": {"on_each_member's_sign": {"agree": 2, "disagree": 0}, "on_each_pair's_order": {"agree": 1, "disagree": 0}}, "DD-r²SCAN against HSE06": {"on_each_member's_sign": {"agree": 2, "disagree": 0}, "on_each_pair's_order": {"agree": 1, "disagree": 0}, "mean_difference": -3.8, "mean_absolute_difference_as_percent_of_the_mean_size": 12.4, "mean_absolute_difference_in_changes_between_members_as_percent_of_their_mean_size": 0.0}, "r²SCAN against HSE06": {"on_each_member's_sign": {"agree": 2, "disagree": 0}, "on_each_pair's_order": {"agree": 1, "disagree": 0}, "mean_difference": -3.95, "mean_absolute_difference_as_percent_of_the_mean_size": 12.9, "mean_absolute_difference_in_changes_between_members_as_percent_of_their_mean_size": 10.2}}}]}